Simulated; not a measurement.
{"title": "A surface atom desorbs with its end groups (the surface: bare MgO(100); the earlier steps: 2 × HBr on one Mg; what leaves with it: Br₂; the atom: Mg)", "sort": "a surface atom desorbs with its end groups", "series": [{"series": "A surface atom desorbs with its end groups (the earlier steps: 2 × HBr on one cation; what leaves with it: Br₂)", "what_changes": "the surface and its site", "here": "bare MgO(100); Mg"}, {"series": "A surface atom desorbs with its end groups (the surface: bare MgO(100); the earlier steps: 2 × HX on one Mg; what leaves with it: X₂; the atom: Mg)", "what_changes": "the halogen X", "here": "Br"}], "method": "The structures were to be converged with r²SCAN+rVV10 on a slab, in VASP 6.6.1, after any search for them with a learned potential.", "no_result": "An earlier step's product didn't relax, or didn't hold together, in DFT. ", "run_times": ["search for the lowest product with the learned potential PET-MAD and D3(BJ), 2 runs (98 to 100 atoms): 205 to 229 s each on 16 vCPUs (AMD EPYC).", "r²SCAN+rVV10 relaxation in VASP, with the learned potential PET-MAD choosing the steps, 3 runs (96 to 98 atoms): 263 to 1,288 s each on 16 vCPUs (AMD EPYC, Intel Xeon).", "r²SCAN+rVV10 single point in VASP, after a rough start in RPBE, 5 runs (96 to 100 atoms): 164 to 271 s each on 32 vCPUs (AMD EPYC, Intel Xeon).", "r²SCAN+rVV10 relaxation of a molecule in VASP, with the learned potential PET-MAD choosing the steps (2 atoms): 61 s on 8 vCPUs (AMD EPYC).", "r²SCAN+rVV10 single point of a molecule in VASP, after a rough start in RPBE (2 atoms): 95 s on 8 vCPUs (AMD EPYC).", "r²SCAN+rVV10 relaxation in VASP, with the learned potential PET-MAD choosing the steps, 2 runs (98 to 100 atoms): 259 to 376 s each on 32 vCPUs (AMD EPYC, Intel Xeon)."]}